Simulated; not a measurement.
{"series": "Local modes of Si on a site of Al paired with another defect, in zinc-blende AlAs", "what_changes": "the partner, with the pair's charge", "about": "These values are gathered from the members' own records, and the series may have further members that aren't given here. A pair of members is compared in the methods that have both. The methods disagree on it if two put it in opposite orders, each by more than any stated margin, and it's otherwise too close to tell if one is within that margin. Signs are counted likewise. A percentage is null where the mean size is within the margin. Agreement between methods doesn't show that they're right.", "quantities": [{"quantity": "the harmonic wavenumber of the highest local vibrational mode of the defect's light atoms and their neighbours, in cm⁻¹", "methods_and_checks": ["Plane-wave PAW DFT in VASP, by finite displacements, in cells of 64 to 224 sites. Each method relaxes the defect itself, on one fixed lattice. A mode counts as local only outside the host's phonon bands, so a defect with none may still vibrate faster than one whose mode lies in a gap between them. Another method's value is for the mode that is highest in r²SCAN, though it may not be that method's own highest. It's r²SCAN's value times their ratio, which may be from a smaller cell or fewer k-points. A small v is a vacancy. For modes of heavier atoms, r²SCAN passed a check against 45 measured lines in semiconductors, with none in an oxide. It found no mode for one. Its harmonic values of the rest were 2.0% off on average and 9% at worst, and its changes between defects in one host were 8% off, with the right sign in 269 of the 270 that were over 3%. HSE06 was about 2% off, and PBEsol and RPBE 3 to 4% too low."], "members": [{"member": "Si_Al–v_Al(-2)", "note": "In r²SCAN no such mode was found."}, {"member": "Si_Al–v_Al(0)", "note": "In r²SCAN no such mode was found. Its spin is undecided."}, {"member": "Si_Al–Si_Al(0)", "note": "In r²SCAN it lies 1% above the host's phonon bands, but so near them that the longest longitudinal optical waves, which the cell lacks, may reach it. The light atom with the largest share is Si (54%), which is nearest to As at 2.34 Å and As at 2.40 Å.", "r²SCAN": 408.0, "HSE06": 413.0, "PBEsol": 398.0, "RPBE": 401.0}, {"member": "Si_Al–Te_As(0)", "note": "In r²SCAN it lies in the gap between the host's phonon bands, from 217 to 329 cm⁻¹. The light atom with the largest share is Si (26%), which is nearest to As at 2.41 Å and As at 2.41 Å.", "r²SCAN": 320.0, "HSE06": 324.0, "PBEsol": 316.0, "RPBE": 321.0}], "agreement": {"margin": 10.0, "all methods": {"on_each_member's_sign": {"agree": 2, "disagree": 0}, "on_each_pair's_order": {"agree": 1, "disagree": 0}}, "HSE06 against r²SCAN": {"on_each_member's_sign": {"agree": 2, "disagree": 0}, "on_each_pair's_order": {"agree": 1, "disagree": 0}, "mean_difference": 4.5, "mean_absolute_difference_as_percent_of_the_mean_size": 1.2, "mean_absolute_difference_in_changes_between_members_as_percent_of_their_mean_size": 1.1}, "PBEsol against r²SCAN": {"on_each_member's_sign": {"agree": 2, "disagree": 0}, "on_each_pair's_order": {"agree": 1, "disagree": 0}, "mean_difference": -7.0, "mean_absolute_difference_as_percent_of_the_mean_size": 1.9, "mean_absolute_difference_in_changes_between_members_as_percent_of_their_mean_size": 6.8}, "RPBE against r²SCAN": {"on_each_member's_sign": {"agree": 2, "disagree": 0}, "on_each_pair's_order": {"agree": 1, "disagree": 0}, "mean_difference": -3.0, "mean_absolute_difference_as_percent_of_the_mean_size": 1.1, "mean_absolute_difference_in_changes_between_members_as_percent_of_their_mean_size": 9.1}}}]}